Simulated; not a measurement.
{"series": "Reactions with (CH3)2NNH2 in the gas: protolysis, by its H–CH3N(CH3)NH, at a precursor's I", "what_changes": "the precursor, which may be a fragment of one or the product of its earlier exchanges, and may never have been made", "about": "These values are gathered from the members' own records, and the series may have further members that aren't given here. A pair of members is compared in the methods that have both. The methods disagree on it if two put it in opposite orders, each by more than any stated margin, and it's otherwise too close to tell if one is within that margin. Signs are counted likewise. A percentage is null where the mean size is within the margin. Agreement between methods doesn't show that they're right.", "quantities": [{"quantity": "the reaction's enthalpy at 298 K, in kJ/mol", "methods_and_checks": ["Single points in def2-TZVPD in PySCF, on ωB97X-D3(BJ) structures (or in a few cases ωB97X-V's) that the learned potential OrbMol-v2 proposed, with harmonic thermal terms. Each is one reaction of free molecules in the gas, which was listed by rule, and the pair may react faster in another way. Against measurements on small molecules, ωB97M-V missed three of our five marks. Its reaction enthalpies are off by 7 kJ/mol on average (8%) in 27 cases with no transition metal, which passed, and by 20 (24%) in 14 with one, which missed. Its 16 rates of abstraction are off threefold on average, which passed. Its 12 other rates are off twentyfold, and their changes between like cases by 106%, which missed. The worst are its only two of transition metals: Ti(NMe2)4 with NH3 is ten million times too slow, for no known reason, and Fe(CO)4 with H2, which changes spin, 20,000 times too fast. Its 20 activation energies are off by 7 kJ/mol (42%), which missed. In that order CCSD(T), which lacks that Ti case, is off by 6%, 16%, elevenfold, eightfold and 21%. Four more cases have no calculated rate. Nearly all the rates are of silanes and germanes, and none is of Mo, W, Ru, Rh or Ir, nor of an exchange between centres, a silylation, an addition to an oxo or a transfer of O."], "members": [{"member": "CuI + (CH3)2NNH2 → Cu(CH3N(CH3)NH) + HI", "note": "Its own record has doubts.", "ωB97M-V": 164.3, "PW6B95-D3(BJ)": 151.8, "PBE0-D3(BJ)": 152.6, "r²SCAN-D4": 122.2}, {"member": "HfI4 + (CH3)2NNH2 → Hf(CH3N(CH3)NH)I3 + HI", "ωB97M-V": -15.7, "PW6B95-D3(BJ)": -2.8, "PBE0-D3(BJ)": -1.4, "r²SCAN-D4": -3.5}, {"member": "MoI4 + (CH3)2NNH2 → Mo(CH3N(CH3)NH)I3 + HI (MoI4 as a triplet) (Mo(CH3N(CH3)NH)I3 as a triplet)", "note": "Its own record has doubts.", "ωB97M-V": -22.0, "PW6B95-D3(BJ)": -2.3, "PBE0-D3(BJ)": -5.4, "r²SCAN-D4": -1.8}, {"member": "MoO2I2 + (CH3)2NNH2 → MoO2(CH3N(CH3)NH)I + HI", "ωB97M-V": -14.0, "PW6B95-D3(BJ)": -1.4, "PBE0-D3(BJ)": -3.0, "r²SCAN-D4": -1.5}, {"member": "NbI5 + (CH3)2NNH2 → Nb(CH3N(CH3)NH)I4 + HI", "note": "Its own record has doubts.", "ωB97M-V": -60.9, "PW6B95-D3(BJ)": -35.1, "PBE0-D3(BJ)": -38.2, "r²SCAN-D4": -33.3}, {"member": "SiH2I2 + (CH3)2NNH2 → SiH2INHN(CH3)2 + HI", "ωB97M-V": 5.3, "PW6B95-D3(BJ)": 11.8, "PBE0-D3(BJ)": 14.2, "r²SCAN-D4": 9.5}, {"member": "TaI5 + (CH3)2NNH2 → Ta(CH3N(CH3)NH)I4 + HI", "note": "Its own record has doubts.", "ωB97M-V": -56.9, "PW6B95-D3(BJ)": -35.0, "PBE0-D3(BJ)": -36.7, "r²SCAN-D4": -33.4}, {"member": "TiI4 + (CH3)2NNH2 → Ti(CH3N(CH3)NH)I3 + HI", "note": "Its own record has doubts.", "ωB97M-V": -26.4, "PBE0-D3(BJ)": -12.5, "r²SCAN-D4": -7.6}], "agreement": {"margin": 4.0, "all methods": {"on_each_member's_sign": {"agree": 5, "disagree": 0, "too_close_to_tell": 3}, "on_each_pair's_order": {"agree": 24, "disagree": 0, "too_close_to_tell": 4}}, "PBE0-D3(BJ) against ωB97M-V": {"on_each_member's_sign": {"agree": 6, "disagree": 0, "too_close_to_tell": 2}, "on_each_pair's_order": {"agree": 24, "disagree": 0, "too_close_to_tell": 4}, "mean_difference": 12.0, "mean_absolute_difference_as_percent_of_the_mean_size": 32.6, "mean_absolute_difference_in_changes_between_members_as_percent_of_their_mean_size": 16.3}, "r²SCAN-D4 against ωB97M-V": {"on_each_member's_sign": {"agree": 5, "disagree": 0, "too_close_to_tell": 3}, "on_each_pair's_order": {"agree": 24, "disagree": 0, "too_close_to_tell": 4}, "mean_difference": 9.61, "mean_absolute_difference_as_percent_of_the_mean_size": 44.1, "mean_absolute_difference_in_changes_between_members_as_percent_of_their_mean_size": 31.8}, "PW6B95-D3(BJ) against ωB97M-V": {"on_each_member's_sign": {"agree": 4, "disagree": 0, "too_close_to_tell": 3}, "on_each_pair's_order": {"agree": 17, "disagree": 0, "too_close_to_tell": 4}, "mean_difference": 12.4, "mean_absolute_difference_as_percent_of_the_mean_size": 33.0, "mean_absolute_difference_in_changes_between_members_as_percent_of_their_mean_size": 18.9}}}, {"quantity": "the enthalpy of the fastest path's highest saddle over the free reactants at 298 K, in kJ/mol", "methods_and_checks": ["Single points in def2-TZVPD in PySCF, on ωB97X-D3(BJ) structures (or in a few cases ωB97X-V's) that the learned potential OrbMol-v2 proposed, with harmonic thermal terms. Each is one reaction of free molecules in the gas, which was listed by rule, and the pair may react faster in another way. Against measurements on small molecules, ωB97M-V missed three of our five marks. Its reaction enthalpies are off by 7 kJ/mol on average (8%) in 27 cases with no transition metal, which passed, and by 20 (24%) in 14 with one, which missed. Its 16 rates of abstraction are off threefold on average, which passed. Its 12 other rates are off twentyfold, and their changes between like cases by 106%, which missed. The worst are its only two of transition metals: Ti(NMe2)4 with NH3 is ten million times too slow, for no known reason, and Fe(CO)4 with H2, which changes spin, 20,000 times too fast. Its 20 activation energies are off by 7 kJ/mol (42%), which missed. In that order CCSD(T), which lacks that Ti case, is off by 6%, 16%, elevenfold, eightfold and 21%. Four more cases have no calculated rate. Nearly all the rates are of silanes and germanes, and none is of Mo, W, Ru, Rh or Ir, nor of an exchange between centres, a silylation, an addition to an oxo or a transfer of O."], "members": [{"member": "HfI4 + (CH3)2NNH2 → Hf(CH3N(CH3)NH)I3 + HI", "ωB97M-V": -0.9, "PW6B95-D3(BJ)": 4.1, "PBE0-D3(BJ)": -6.0, "r²SCAN-D4": -1.0}, {"member": "MoI4 + (CH3)2NNH2 → Mo(CH3N(CH3)NH)I3 + HI (MoI4 as a triplet) (Mo(CH3N(CH3)NH)I3 as a triplet)", "note": "Its own record has doubts.", "ωB97M-V": -5.1, "PW6B95-D3(BJ)": 5.6, "PBE0-D3(BJ)": -9.4, "r²SCAN-D4": -1.8}, {"member": "MoO2I2 + (CH3)2NNH2 → MoO2(CH3N(CH3)NH)I + HI", "ωB97M-V": 1.0, "PW6B95-D3(BJ)": 8.6, "PBE0-D3(BJ)": -4.2, "r²SCAN-D4": -2.1}, {"member": "NbI5 + (CH3)2NNH2 → Nb(CH3N(CH3)NH)I4 + HI", "note": "Its own record has doubts.", "ωB97M-V": -10.9, "PW6B95-D3(BJ)": -6.9, "PBE0-D3(BJ)": -14.4, "r²SCAN-D4": -9.2}, {"member": "SiH2I2 + (CH3)2NNH2 → SiH2INHN(CH3)2 + HI", "ωB97M-V": 8.8, "PW6B95-D3(BJ)": 13.6, "PBE0-D3(BJ)": 0.6, "r²SCAN-D4": -5.0}, {"member": "TaI5 + (CH3)2NNH2 → Ta(CH3N(CH3)NH)I4 + HI", "note": "Its own record has doubts.", "ωB97M-V": -10.5, "PW6B95-D3(BJ)": -7.4, "PBE0-D3(BJ)": -12.9, "r²SCAN-D4": -8.5}, {"member": "TiI4 + (CH3)2NNH2 → Ti(CH3N(CH3)NH)I3 + HI", "note": "Its own record has doubts.", "ωB97M-V": -8.3, "PBE0-D3(BJ)": -15.3, "r²SCAN-D4": -9.5}], "agreement": {"margin": 4.0, "all methods": {"on_each_member's_sign": {"agree": 3, "disagree": 4}, "on_each_pair's_order": {"agree": 9, "disagree": 0, "too_close_to_tell": 12}}, "PBE0-D3(BJ) against ωB97M-V": {"on_each_member's_sign": {"agree": 4, "disagree": 0, "too_close_to_tell": 3}, "on_each_pair's_order": {"agree": 14, "disagree": 0, "too_close_to_tell": 7}, "mean_difference": -5.1, "mean_absolute_difference_as_percent_of_the_mean_size": 78.5, "mean_absolute_difference_in_changes_between_members_as_percent_of_their_mean_size": 28.3}, "r²SCAN-D4 against ωB97M-V": {"on_each_member's_sign": {"agree": 3, "disagree": 1, "too_close_to_tell": 3}, "on_each_pair's_order": {"agree": 10, "disagree": 0, "too_close_to_tell": 11}, "mean_difference": -1.6, "mean_absolute_difference_as_percent_of_the_mean_size": 55.4, "mean_absolute_difference_in_changes_between_members_as_percent_of_their_mean_size": 72.0}, "PW6B95-D3(BJ) against ωB97M-V": {"on_each_member's_sign": {"agree": 3, "disagree": 1, "too_close_to_tell": 2}, "on_each_pair's_order": {"agree": 11, "disagree": 0, "too_close_to_tell": 4}, "mean_difference": 5.87, "mean_absolute_difference_as_percent_of_the_mean_size": 94.6, "mean_absolute_difference_in_changes_between_members_as_percent_of_their_mean_size": 35.7}}}]}